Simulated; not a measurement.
{"formula": "Ca3Pt7Si2", "space_group": "R-3m", "property": "orbital make-up of the electronic states", "method": {"name": "r²SCAN, with Löwdin's projections of the states", "program": "our DFT code", "known_error": "In our tests on 61 crystals, our DFT code and VASP agreed within 0.05 eV on a centre and 1 point on a share nine times in ten, but another choice of orbitals often changes a share by 10 to 60% of itself, and typically moves a centre by 0.1 eV, or by 0.3 for an early metal's d and 0.7 for a metal's p."}, "notes": ["Our DFT code projects the states on free atoms' orbitals, made orthogonal by Löwdin's method, and our own script averages over energy, so counts and shares are approximate.", "A shell's centre is the mean energy of the middle 80% of its filled states, over all its element's atoms, and its marks are the means around their 10% and 90% points. Its count includes its share of the bonds, so a formally empty shell has one too.", "Energies are from the Fermi level, and states are counted down to −12 eV, or −17 for Si 3p. A shell may have gaps between its marks, so its centre is a mean and needn't be a level. Weight in a distant band can pull a mark far out, and the centre too.", "Densities of states are of both spins, and are converged to about 5%, except beside narrow peaks and in dips. Those at the Fermi level are averaged over about 0.1 eV, so beside a steep edge they take in its tail.", "The rest of the states lies in shells that aren't named, such as most elements' outer s, or in no orbital, as between the atoms. Most metals' empty p shells aren't projected on, so their neighbours' counts and shares take in part of that weight.", "The empty d shell of Ca is projected on for the shares, and not for the counts.", "The d shell of Ca is wide enough to take in part of the neighbours' states, so its weight at the Fermi level can be too high.", "These states are calculated without spin–orbit coupling, which would split Pt 5d."], "structure": {"cell": {"a": 5.545, "c": 24.317}, "sites": [["Ca", "3a", 0, 0, 0], ["Ca", "6c", 0, 0, 0.1419], ["Pt", "3b", 0, 0, 0.5], ["Pt", "18h", 0.1672, 0.8328, 0.2594], ["Si", "6c", 0, 0, 0.3325]], "relaxed_in": "r²SCAN", "starting_structure": "a guess, made by putting other elements into another crystal's structure, and relaxing or resizing it with learned potentials"}, "values": {"filled_shells": {"Pt 5d": {"electrons_per_atom": 9.1, "centre_eV": -3.81, "lower_mark_eV": -6.1, "upper_mark_eV": -1.7}, "Si 3p": {"electrons_per_atom": 2.9, "centre_eV": -5.21, "lower_mark_eV": -8.0, "upper_mark_eV": -0.9}}, "states_at_the_fermi_level_per_eV_per_atom": 0.33, "mean_states_per_eV_per_atom_in_ranges_from_the_fermi_level": {"−1.5 to 0 eV": 0.46, "−0.3 to 0 eV": 0.3, "0 to 0.3 eV": 0.35, "0 to 1.5 eV": 0.38}, "shares_at_the_fermi_level_percent": {"Pt 5d": 39, "Si 3p": 15, "Ca 3d": 15, "the rest": 31}, "states_at_the_fermi_level_per_eV_per_atom_of_its_element": {"Ca 3d": 0.19, "Pt 5d": 0.22, "Si 3p": 0.3}}, "ground_state": {"method": "r²SCAN", "program": "our DFT code", "energy_above_hull_meV_per_atom": 16, "magnetic_order": "none"}, "notes_on_the_results": {"notes": ["Within 1.5 eV of the Fermi level the density of states, per eV and atom and averaged over about 0.1 eV, is highest (0.66) at −1.25 eV. It stays above half of that from −1.53 to −0.63 eV, which reaches beyond those 1.5 eV. Within 1.5 eV of the Fermi level it is lowest (0.30) at −0.20 eV."]}, "run_times": {"this_property": ["Our DFT code, r²SCAN single point with density of states, 2 runs (12 atoms, 8×8×8 k-mesh, 14×14×14 k-mesh for the density of states): 32 to 41 s each on 16 vCPUs (AMD EPYC).", "Of these, the runs added for the analysis of the shells (methods run: r²SCAN) used 11 vCPU-minutes.", "Of these, the runs added for the analysis of the Fermi level (methods run: r²SCAN) used 8.5 vCPU-minutes.", "A calculation may also rest on runs that weren't added for it."]}}